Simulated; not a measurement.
{"formula": "SnNb3(PO4)6", "space_group": "R3", "property": "magnetic ground state among collinear orders", "method": {"name": "r²SCAN", "program": "dft", "known_error": "On insulators without a U in our tests, it told rightly whether a magnet has a net moment or is an antiferromagnet in 124 of 135, missed measured ordered moments by 0.4 μB on average, and gave an order to 9 of 22 that really have none. Its competing phases and elements may have used one too. Put on one zero, their energies agreed within 0.13 meV per atom in nine of ten, but about one magnetic run in fifty ended in another state."}, "notes": ["The moments are spins alone, and a site's is that within a sphere whose radius is about 0.4 of its atom's shortest bond. That holds only a third to three quarters of a 4d or 5d ion's spin.", "A label such as Nb2 counts that element's sites, in the structure's order.", "The values with spin–orbit coupling rest on a further run, with no atom moved and the spins started along c. All the others leave it out."], "caution": "Some of these results are doubtful; see the notes after them.", "structure": {"cell": {"a": 8.706, "c": 22.192}, "sites": [["Sn", "3a", 0, 0, -0.0005], ["Nb", "3a", 0, 0, 0.216], ["Nb", "3a", 0, 0, 0.4991], ["Nb", "3a", 0, 0, 0.7143], ["P", "9b", 0.0049, 0.2839, 0.1056], ["P", "9b", 0.0022, 0.7153, 0.6076], ["O", "9b", 0.0101, 0.8211, 0.5512], ["O", "9b", 0.0092, 0.819, 0.2651], ["O", "9b", 0.0484, 0.2138, 0.7636], ["O", "9b", 0.0589, 0.2152, 0.0513], ["O", "9b", 0.1546, 0.4757, 0.1162], ["O", "9b", 0.158, 0.4789, 0.8291], ["O", "9b", 0.1637, 0.707, 0.3297], ["O", "9b", 0.1773, 0.7184, 0.6123]], "relaxed_in": "r²SCAN", "starting_structure": "a guess, made by putting other elements into another crystal's structure, and relaxing or resizing it with learned potentials"}, "values": {"magnetic_order": "ferromagnetic", "kind_of_order_is_decided_in_this_method": true, "net_moment_μB_per_formula_unit": 1.0, "magnetisation_T": 0.024, "site_moments_μB": {"Nb2": 0.07, "Nb3": 0.4}, "with_spin_orbit": {"sizes_of_spin_moments_μB": {"Nb": {"from": 0.02, "to": 0.4}}, "net_spin_moment_μB_per_formula_unit": 0.99}, "without_it_on_the_same_k_points": {"sizes_of_spin_moments_μB": {"Nb": {"from": 0.03, "to": 0.4}}, "net_spin_moment_μB_per_formula_unit": 1.0}, "list_of_orders": [{"order": "parallel spins", "energy_meV_per_magnetic_atom": 0}, {"order": "spins opposed in 2/3 of the Nb3–Nb3 pairs at 8.71 Å and 1/3 at 8.94 Å", "energy_meV_per_magnetic_atom": 2.1}, {"order": "spins opposed in 2/3 of the Nb3–Nb3 pairs at 8.71 Å and 2/3 at 8.94 Å", "energy_meV_per_magnetic_atom": 2.6}, {"order": "spins opposed in 1/3 of the Nb3–Nb3 pairs at 8.71 Å and 5/6 at 8.94 Å", "energy_meV_per_magnetic_atom": 3.2}]}, "ground_state": {"method": "r²SCAN", "program": "dft", "energy_above_hull_meV_per_atom": 0}, "notes_on_the_results": {"notes": ["By their coarse meshes of k-points, the list's energies can be several meV off.", "This is the lowest state found from six collinear starts. The list's distances and energies, per magnetic atom, are from rougher runs with fewer k-points, on the structure relaxed from parallel spins. The list leaves out further states, from +4.1 up. The atoms that count as magnetic here are 1/3 of the Nb.", "Without a U, the gap in r²SCAN of a compound with moments on an open d shell can be several times too narrow."]}}